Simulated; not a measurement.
{"material": "Im-3m Nb(110) on R-3m GeSb₂Te₄(0001)", "family": "metals on semiconductors and insulators", "design": {"substrate": "GeSb2Te4", "film": "Nb", "fit": 1}, "method": "One abrupt interface between two stoichiometric slabs in vacuum, at 0 K, with the film strained to the substrate. Indices are on the axes of each space group's standard setting. Each crystal was relaxed beforehand in r²SCAN+rVV10 in VASP. The learned potential PET-MAD ranked its faces and endings, and with D3 chose the arrangement, and but for magnetic metals and some other magnets set the film's thinning and inner displacements and each slab's far face, which DFT holds as they are. r²SCAN+rVV10 in our DFT code (PAW, 480 eV, dipole correction) relaxed up to 6 Å on each side of the interface, and the same atoms of each slab alone, for up to three pairs of endings. The values are those of the pair with the highest work of separation less the cost of its two cuts, which is the potential's less what the bare slabs gain in DFT. Band edges are those of the unstrained bulk crystals in HSE06, plus any spin–orbit shift, lined up by the atoms' potentials in each slab's middle, and followed to the interface along any field there. The spin–orbit shifts of GeSb₂Te₄ are HSE06's own, on that build. They're how far the whole zone's edges move, against the mean potential, when the coupling is turned on.", "check_against_measurements": {"summary": "The barriers were compared with published measurements on 249 pairs, whatever face was measured and with a pair's two barriers related by its measured gap, and were 0.45 eV off for electrons and 0.53 for holes (root mean square), with the largest misses on wide gaps. Their differences between two substrates under one metal beat predicting none, though for electrons only narrowly without the gaps of over 5 eV, but those between two metals on one substrate didn't: they were 0.44 eV off against 0.38, though 70% of those measured at 0.2 eV or more had the right sign. The works were compared with those of 62 pairs, mostly from liquid drops on ceramics or glass and then raised by 28% (the median by which the solid metals' calculated surface energies exceed their liquids' measured surface tensions), and were 0.76 J/m² too high on average, most of all on nitrides, SiC and diamond, and their differences were worse than predicting none (1.04 against 0.54 J/m²). The dipole is unchecked. Where two metals' barriers were calculated to differ by 0.65 eV or more, the measured difference was typically a third of that, so a ranking of metals is the calculation's, and may not hold in real contacts. The 25 electron barriers that were calculated at 0.6 eV or less, with 1.5 eV or more for holes, were 0.5 eV too low on average. About a fifth of the library was added after this comparison: most of its magnets, ordered alloys and semimetals, every crystal of over 24 atoms, and those with Pr, Nd or a noble gas. Eleven electron barriers with those metals, seven of them Cr's, were then 0.77 eV off, or 0.43 without Cr on BN, which was 2.2 eV too low. Three more were stopped unfinished.", "properties": {"electron barrier": {"bar": "missed, with an error in a change of substrate of 0.63 eV, against a bar of 0.40 and 1.31 for predicting no change", "least_change_taken_as_resolved": "0.65 eV"}, "hole barrier": {"bar": "missed, with an error in a change of substrate of 0.80 eV, against a bar of 0.40 and 1.71 for predicting no change", "least_change_taken_as_resolved": "0.8 eV"}}, "failed": {"a barrier's change between two metals on one substrate": "an error of 0.44 eV, against a bar of 0.40 and 0.38 for predicting no change", "work of separation": "an error in a change of 1.04 J/m², against a bar of 0.45 and 0.54 for predicting no change"}}, "known_limit": "Against measurements of liquid metals on crystals with a gap, this method's works of separation did worse than predicting no change. They are those of ideal, clean faces, and can be many times the measured ones, above all on diamond, SiC and nitrides. Our DFT code often warns that a k-mesh, which is shifted off Γ, lacks the crystal's symmetry. For 107 bulk crystals with that warning, the HSE06 gaps were within 0.1 eV of VASP's. Its effect on the slabs is untested.", "warnings": ["GeSb₂Te₄ is a small ordered cell, which stands for a crystal whose mixed atoms are usually disordered. Its gap and band edges may differ from a random one's by a few tenths of an eV.", "Nothing tests how far the two crystals would react in time, or whether this interface could be grown. Other faces, endings or oxygen contents can give very different values."], "caution": "Some of these results are doubtful; see the notes after them.", "substrate": {"formula": "GeSb2Te4", "space_group": "R-3m", "lattice_lengths_A": [4.26, 4.26, 41.25], "face": "(0001)", "cells_in_the_ending": 1, "outer_planes_before_relaxing": "Te, Sb at 1.7 Å", "on_the_relaxed_bare_face": "each element's outermost atom lies at a depth of 0.0 Å for Te, 1.7 Å for Sb and 5.4 Å for Ge", "hse06_gap_eV": 0.12, "r2scan_rvv10_gap_without_spin_orbit_coupling_eV": 0.31, "spin_orbit_coupling_included": true, "bare_ionisation_energy_eV": 4.61, "bare_electron_affinity_eV": 4.49}, "film": {"formula": "Nb", "space_group": "Im-3m", "lattice_lengths_A": [3.294, 3.294, 3.294], "face": "(110)", "cells_in_the_ending": 1, "outer_planes_before_relaxing": "Nb, Nb at 2.3 Å", "note": "The lattice lengths are the unstrained crystal's, and the bare levels the strained film's.", "bare_work_function_eV": 4.65}, "fit": "8 cells of Nb(110) on 4 of GeSb₂Te₄(0001), with [3-31] along [10-10], in 62.9 Å² and 96 atoms; the film is strained by +4.0% and −1.5% in the plane and −1.9% along its normal", "values": {"electron_barrier_eV": 0.0, "hole_barrier_eV": 0.12, "work_of_separation_J_per_m2": 2.39, "shortest_distance_across_A": 2.74, "interface_dipole_eV": 0.16}, "standard_errors": {}, "definitions": {"electron_barrier_eV": "The substrate's conduction edge less the Fermi level.", "hole_barrier_eV": "The Fermi level less the substrate's valence edge.", "work_of_separation_J_per_m2": "The energy to part the interface into two relaxed slabs, with the film still strained.", "shortest_distance_across_A": "The shortest distance between an atom of the substrate and one of the film.", "interface_dipole_eV": "How far joining raises the film's levels against the substrate's, from where a common vacuum level puts them."}, "search": ["the learned potential PET-MAD, with D3's dispersion, relaxed 32 placings, and has a work of separation of 2.29 J/m² for this one", "GeSb₂Te₄ ends, before relaxing and in one cell of its face, in Te, Sb at 1.7 Å"], "other_endings": [], "bonding": "shortest distance across 2.74 Å (Nb–Te, the film's atom first); contacts within 1.17 times their covalent radii and 0.7 Å of both atoms' shortest: Nb–Te 22.3 per nm² at 2.74–3.46 Å, Nb–Sb 6.4 per nm² at 2.78–3.36 Å", "structure": {"cell_A": [[0.0, 7.378, 0.0], [-8.52, 0.0, 0.0], [0.0, 0.0, 50.4]], "symbols": "Te Sb Te Ge Te Sb Te Te Sb Te Ge Te Sb Te Te Sb Te Ge Te Sb Te Te Sb Te Ge Te Sb Te Te Sb Te Ge Te Sb Te Te Sb Te Ge Te Sb Te Te Sb Te Ge Te Sb Te Te Sb Te Ge Te Sb Te Nb Nb Nb Nb Nb Nb Nb Nb Nb Nb Nb Nb Nb Nb Nb Nb Nb Nb Nb Nb Nb Nb Nb Nb Nb Nb Nb Nb Nb Nb Nb Nb Nb Nb Nb Nb Nb Nb Nb Nb", "substrate_atoms": 56, "positions_from_the_learned_potential_A": [[-4.26, 2.46, 7.1], [-2.12, 1.23, 8.8], [-4.26, 0.0, 10.81], [-4.26, 2.46, 12.47], [-2.13, 1.23, 14.16], [-2.13, 3.69, 16.17], [-4.26, 2.46, 17.87], [-2.13, 1.23, 20.82], [-4.26, 0.0, 22.52], [-4.26, 2.46, 24.53], [-2.13, 1.23, 26.22], [-2.17, 3.78, 27.97], [-5.57, 3.59, 31.99], [-2.55, 1.72, 31.84], [-6.39, 6.15, 7.1], [-4.25, 4.92, 8.8], [-6.39, 3.69, 10.81], [-6.39, 6.15, 12.47], [-4.26, 4.92, 14.16], [-4.26, 7.38, 16.17], [-6.39, 6.15, 17.87], [-4.26, 4.92, 20.82], [-6.39, 3.69, 22.52], [-6.39, 6.15, 24.53], [-4.26, 4.92, 26.22], [-4.32, 7.34, 28.15], [-6.28, 5.76, 29.9], [-3.42, 5.64, 32.2], [-8.52, 2.46, 7.1], [-6.38, 1.23, 8.8], [-8.52, 0.0, 10.81], [-8.52, 2.46, 12.47], [-6.39, 1.23, 14.16], [-6.39, 3.69, 16.17], [-8.52, 2.46, 17.87], [-6.39, 1.23, 20.82], [-8.52, 0.0, 22.52], [-8.52, 2.46, 24.53], [-6.39, 1.23, 26.22], [-6.48, 3.64, 27.9], [-0.16, 2.37, 29.76], [-7.28, 0.66, 31.92], [-2.13, 6.15, 7.1], [-8.51, 4.92, 8.8], [-2.13, 3.69, 10.81], [-2.13, 6.15, 12.47], [-0.0, 4.92, 14.16], [-0.0, 7.38, 16.17], [-2.13, 6.15, 17.87], [-0.0, 4.92, 20.82], [-2.13, 3.69, 22.52], [-2.13, 6.15, 24.53], [-0.0, 4.92, 26.22], [-8.4, 0.01, 27.85], [-2.03, 6.25, 29.54], [-0.12, 4.57, 32.11], [-1.74, 4.89, 43.3], [-3.34, 5.35, 41.11], [-1.74, 4.89, 38.8], [-3.36, 5.36, 36.53], [-1.76, 4.89, 34.3], [-2.81, 0.28, 43.3], [-4.4, 0.74, 41.11], [-2.8, 0.28, 38.8], [-4.39, 0.77, 36.54], [-2.81, 0.27, 34.22], [-3.87, 3.05, 43.3], [-5.47, 3.51, 41.11], [-3.87, 3.05, 38.8], [-5.43, 3.49, 36.54], [-3.8, 3.06, 34.11], [-4.94, 5.82, 43.3], [-6.53, 6.28, 41.11], [-4.93, 5.81, 38.8], [-6.56, 6.3, 36.58], [-5.06, 5.85, 34.38], [-6.0, 1.21, 43.3], [-7.6, 1.66, 41.11], [-6.0, 1.2, 38.8], [-7.6, 1.66, 36.47], [-5.94, 1.26, 34.28], [-7.07, 3.97, 43.3], [-0.14, 4.43, 41.11], [-7.06, 3.97, 38.8], [-0.15, 4.4, 36.55], [-7.05, 3.97, 34.31], [-8.13, 6.74, 43.3], [-1.21, 7.2, 41.11], [-8.13, 6.74, 38.8], [-1.2, 7.2, 36.5], [-8.15, 6.7, 34.24], [-0.68, 2.13, 43.3], [-2.27, 2.59, 41.11], [-0.67, 2.12, 38.8], [-2.25, 2.57, 36.43], [-0.65, 2.08, 33.98]], "relaxed_positions_A": [[-4.26, 2.46, 7.1], [-2.12, 1.23, 8.8], [-4.26, 0.0, 10.81], [-4.26, 2.46, 12.47], [-2.13, 1.23, 14.16], [-2.13, 3.69, 16.17], [-4.26, 2.46, 17.87], [-2.13, 1.23, 20.82], [-4.26, 0.0, 22.52], [-4.26, 2.46, 24.53], [-2.13, 1.23, 26.22], [-2.13, 3.67, 27.9], [-6.53, 3.87, 32.23], [-3.43, 2.42, 32.07], [-6.39, 6.15, 7.1], [-4.25, 4.92, 8.8], [-6.39, 3.69, 10.81], [-6.39, 6.15, 12.47], [-4.26, 4.92, 14.16], [-4.26, 7.38, 16.17], [-6.39, 6.15, 17.87], [-4.26, 4.92, 20.82], [-6.39, 3.69, 22.52], [-6.39, 6.15, 24.53], [-4.26, 4.92, 26.22], [-4.3, 7.42, 27.89], [-6.4, 5.63, 29.89], [-4.13, 6.34, 32.19], [-8.52, 2.46, 7.1], [-6.38, 1.23, 8.8], [-8.52, 0.0, 10.81], [-8.52, 2.46, 12.47], [-6.39, 1.23, 14.16], [-6.39, 3.69, 16.17], [-8.52, 2.46, 17.87], [-6.39, 1.23, 20.82], [-8.52, 0.0, 22.52], [-8.52, 2.46, 24.53], [-6.39, 1.23, 26.22], [-6.4, 3.69, 27.82], [-1.02, 2.02, 30.05], [-7.46, 0.53, 32.06], [-2.13, 6.15, 7.1], [-8.51, 4.92, 8.8], [-2.13, 3.69, 10.81], [-2.13, 6.15, 12.47], [0.0, 4.92, 14.16], [0.0, 7.38, 16.17], [-2.13, 6.15, 17.87], [0.0, 4.92, 20.82], [-2.13, 3.69, 22.52], [-2.13, 6.15, 24.53], [0.0, 4.92, 26.22], [-8.44, 0.01, 27.93], [-2.19, 6.74, 29.66], [-0.99, 5.06, 32.3], [-2.61, 5.5, 43.4], [-4.21, 5.96, 41.21], [-2.61, 5.5, 38.9], [-4.26, 5.98, 36.65], [-2.69, 5.51, 34.43], [-3.68, 0.89, 43.4], [-5.27, 1.35, 41.21], [-3.67, 0.89, 38.9], [-5.3, 1.36, 36.67], [-3.73, 0.86, 34.36], [-4.74, 3.66, 43.4], [-6.34, 4.12, 41.21], [-4.74, 3.65, 38.9], [-6.34, 4.14, 36.68], [-4.71, 3.68, 34.32], [-5.81, 6.43, 43.4], [-7.4, 6.88, 41.21], [-5.8, 6.42, 38.9], [-7.44, 6.91, 36.62], [-5.96, 6.47, 34.28], [-6.87, 1.81, 43.4], [-8.47, 2.27, 41.21], [-6.87, 1.81, 38.9], [-8.5, 2.27, 36.65], [-6.9, 1.89, 34.41], [-7.94, 4.58, 43.4], [-1.01, 5.04, 41.21], [-7.93, 4.58, 38.9], [-1.05, 5.05, 36.69], [-7.97, 4.58, 34.51], [-9.0, 7.35, 43.4], [-2.08, 7.81, 41.21], [-9.0, 7.34, 38.9], [-2.11, 7.81, 36.64], [-9.1, 7.36, 34.29], [-1.55, 2.74, 43.4], [-3.14, 3.2, 41.21], [-1.54, 2.73, 38.9], [-3.16, 3.19, 36.6], [-1.59, 2.71, 34.27]], "largest_force_eV_per_A": 0.037}, "notes_on_the_results": {"warnings": ["Spin–orbit coupling may close or invert GeSb₂Te₄'s gap, so its edges may be out by a few tenths of an eV.", "The joined cell has rearranged, moving an atom of Sb in GeSb₂Te₄ by 3.5 Å, and another search could end elsewhere.", "The comparison with measurements had no search of the whole zone, and took every spin–orbit shift from r²SCAN, so it doesn't test how the edges of GeSb₂Te₄ are found here."]}, "run_times": ["structure search with the learned potential PET-MAD and D3 (96 atoms): 292 s on 16 vCPUs (AMD EPYC).", "r²SCAN+rVV10 potentials and edges of a bulk crystal in our DFT code (7 atoms): 18 s on 16 vCPUs (Intel Xeon).", "HSE06 band edges of a bulk crystal in our DFT code (7 atoms): 31 s on 16 vCPUs (AMD EPYC).", "r²SCAN+rVV10 relaxation of a slab in our DFT code, 4 runs (40 to 96 atoms): 22 to 513 s each on 16 vCPUs (AMD EPYC, Intel Xeon).", "r²SCAN+rVV10 single point of a slab in our DFT code, 3 runs (40 to 96 atoms): 39 to 183 s each on 16 vCPUs (AMD EPYC).", "HSE06 band edges of GeSb₂Te₄, at listed points and over the zone, in our DFT code (7 atoms): 35 s on 16 vCPUs (Intel Xeon).", "HSE06 band edges of GeSb₂Te₄ over the zone, without and with spin–orbit coupling, each started from r²SCAN, in our DFT code (7 atoms): 131 s on 16 vCPUs (Intel Xeon)."]}